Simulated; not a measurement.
{"series": "Adsorption of compounds of C on fluorinated bixbyite Y₂O₃(111), with 3.1 bridging F per nm²", "what_changes": "the ligands", "about": "These values are gathered from the members' own records, and the series may have further members that aren't given here. A pair of members is compared in the methods that have both. The methods disagree on it if two put it in opposite orders, each by more than any stated margin, and it's otherwise too close to tell if one is within that margin. Signs are counted likewise. A percentage is null where the mean size is within the margin. Agreement between methods doesn't show that they're right.", "quantities": [{"quantity": "adsorption energy, in eV", "methods_and_checks": ["Plane-wave PAW DFT, with one adsorbate in a periodic slab's cell. A learned potential proposed the poses, r²SCAN+rVV10 relaxed the best, and the other functionals took its lowest structure, which they relaxed again on metals and left as it was elsewhere, so another form may be lower in them. Each value is for the lowest structure found in which the adsorbate stays whole, counted from the clean slab and the free adsorbate, and is negative for binding. A member that reacted in every start, or in effect in its lowest structure, is missing. Reactions weren't searched for and no barrier was calculated, so a member with no remark on a lower product may be only metastable too. Members can also differ in their cell, as each one's coverage shows, and unlike surfaces in their slab's thickness and in how fully they're ended."], "members": [{"member": "CH4", "note": "0.5 per nm²; no bond to the surface; its class is unchecked against measurements", "r²SCAN+rVV10": -0.31, "rev-vdW-DF2": -0.25, "RPBE-D3": -0.34, "HSE06-D3": -0.34, "ωB97M-V": -0.32}, {"member": "CHF3", "note": "0.5 per nm²; F bonded to the surface's Y at 2.61 Å; its class is unchecked against measurements", "r²SCAN+rVV10": -0.66, "rev-vdW-DF2": -0.51, "RPBE-D3": -0.41, "HSE06-D3": -0.58, "ωB97M-V": -0.65}, {"member": "CF4", "note": "0.5 per nm²; F bonded to the surface's Y at 2.78 Å; its class is unchecked against measurements", "r²SCAN+rVV10": -0.46, "rev-vdW-DF2": -0.31, "RPBE-D3": -0.18, "HSE06-D3": -0.35, "ωB97M-V": -0.44}], "agreement": {"margin": 0.05, "all methods": {"on_each_member's_sign": {"agree": 3, "disagree": 0}, "on_each_pair's_order": {"agree": 2, "disagree": 1}}, "rev-vdW-DF2 against r²SCAN+rVV10": {"on_each_member's_sign": {"agree": 3, "disagree": 0}, "on_each_pair's_order": {"agree": 3, "disagree": 0}, "mean_difference": 0.12, "mean_absolute_difference_as_percent_of_the_mean_size": 25.2, "mean_absolute_difference_in_changes_between_members_as_percent_of_their_mean_size": 25.7}, "RPBE-D3 against r²SCAN+rVV10": {"on_each_member's_sign": {"agree": 3, "disagree": 0}, "on_each_pair's_order": {"agree": 2, "disagree": 1}, "mean_difference": 0.167, "mean_absolute_difference_as_percent_of_the_mean_size": 39.2, "mean_absolute_difference_in_changes_between_members_as_percent_of_their_mean_size": 88.6}, "HSE06-D3 against r²SCAN+rVV10": {"on_each_member's_sign": {"agree": 3, "disagree": 0}, "on_each_pair's_order": {"agree": 2, "disagree": 0, "too_close_to_tell": 1}, "mean_difference": 0.0533, "mean_absolute_difference_as_percent_of_the_mean_size": 15.4, "mean_absolute_difference_in_changes_between_members_as_percent_of_their_mean_size": 40.0}, "ωB97M-V against r²SCAN+rVV10": {"on_each_member's_sign": {"agree": 3, "disagree": 0}, "on_each_pair's_order": {"agree": 3, "disagree": 0}, "mean_difference": 0.00667, "mean_absolute_difference_as_percent_of_the_mean_size": 2.8, "mean_absolute_difference_in_changes_between_members_as_percent_of_their_mean_size": 8.6}}}]}